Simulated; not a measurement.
{"series": "Clusters of 3 atoms on TiN(111), with a full layer of O in the places of the next N", "what_changes": "the metal", "about": "These values are gathered from the members' own records, and the series may have further members that aren't given here. A pair of members is compared in the methods that have both. The methods disagree on it if two put it in opposite orders, each by more than any stated margin, and it's otherwise too close to tell if one is within that margin. Signs are counted likewise. A percentage is null where the mean size is within the margin. Agreement between methods doesn't show that they're right.", "quantities": [{"quantity": "heaped less flat, for the whole cluster (positive if flat is lower), in eV", "methods_and_checks": ["Slab DFT in our DFT code, on the lowest flat and heaped clusters that a search with learned potentials and DFT found. Each semilocal method relaxed those, and any hybrid's or VASP's values are single points. A positive binding is a gain. One that breaks or much stretches a bond of the slab counts as reacted, and is used only where no other was found, or where most clusters react. A cluster is heaped if an atom sits on top of others, or stands over 1.2 Å above one and clearly further from the slab, so an upright one counts. Any other is called flat, and can be tilted, puckered or even three-dimensional. Either may be a saddle. This method missed our own marks against measurements. In r²SCAN+rVV10, dimers' binding on metals had a median error of 47% (0.09 eV; always guessing the measured median gives 34%), too strong in 6 of 14, with the right sign in 10 of 11 changes over 0.1 eV. Lone atoms' binding, nearly all on metals, had a median error of 26% (0.53 eV; always guessing the measured median gives 15%), too strong in 21 of 26, with the right sign in 48 of 62 changes over 0.1 eV. Whether the flat cluster of six is the lower gave the observed wetting in 50 of 59 pairs, and wrongly said 'wets' in 9 and 'does not wet' in 0, while guessing that metals alone are wetted gets 50. No nitride, silica or passivated face was among these. The search can miss a form's lowest cluster, and the slab, its mesh or a sheet's cell can be too small. A search of twice the effort from another seed, on 25 random pairs whose surface mostly stays intact, ended over 0.1 eV lower for 8 of 129 structures and as much higher for 1 (by at most 1.2 eV, or 11% of that one's binding against free atoms). It found 6 forms that the first hadn't, and missed 3. With a denser mesh (and a metal one layer thicker) or a wider sheet, the binding per atom of 12 clusters of four against free atoms moved by at most 0.09 eV (2%). Heaped less flat moved by at most 0.11 eV (10% of its mean size), but for one case whose new search missed the lowest heap, by 2.0 eV."], "members": [{"member": "Ag", "r²SCAN+rVV10": -0.28, "PBEsol": -0.45}, {"member": "Al", "r²SCAN+rVV10": 0.37, "RPBE": 0.21, "PBEsol": 0.6}, {"member": "Co", "note": "A reacted structure lies 0.4 eV lower in r²SCAN+rVV10. Its own record lists doubts.", "r²SCAN+rVV10": -0.04, "RPBE": 0.06}, {"member": "Cu", "r²SCAN+rVV10": -0.12, "RPBE": -0.47, "PBEsol": -0.19}, {"member": "Fe", "note": "A reacted structure lies 1.1 eV lower in r²SCAN+rVV10. Its own record lists doubts.", "r²SCAN+rVV10": 0.22, "RPBE": 0.04}, {"member": "In", "r²SCAN+rVV10": 1.22, "PBEsol": 1.06}, {"member": "Ir", "note": "A reacted structure lies 0.6 eV lower in r²SCAN+rVV10. Its own record lists doubts.", "r²SCAN+rVV10": -0.45}, {"member": "Mg", "r²SCAN+rVV10": 1.5, "RPBE": 1.14, "PBEsol": 1.57}, {"member": "Mn", "r²SCAN+rVV10": 0.8, "RPBE": 0.17, "PBEsol": 0.59}, {"member": "Mo", "r²SCAN+rVV10": 0.15, "RPBE": 0.07, "PBEsol": -0.01}, {"member": "Nb", "note": "A reacted structure lies 1.5 eV lower in r²SCAN+rVV10. Its own record lists doubts.", "r²SCAN+rVV10": 1.02, "PBEsol": 1.57}, {"member": "Ni", "note": "Its own record lists doubts.", "r²SCAN+rVV10": 0.73, "RPBE": 0.22}, {"member": "Pd", "note": "Its own record lists doubts.", "r²SCAN+rVV10": 0.35, "RPBE": -0.17, "PBEsol": 0.21}, {"member": "Rh", "note": "A reacted structure lies 0.3 eV lower in r²SCAN+rVV10. Its own record lists doubts.", "r²SCAN+rVV10": 0.43, "RPBE": -0.07, "PBEsol": 0.92}, {"member": "Ru", "note": "Its own record lists doubts.", "r²SCAN+rVV10": 0.15, "RPBE": -0.32, "PBEsol": 0.04}, {"member": "Sb", "r²SCAN+rVV10": 1.22, "RPBE": 1.26, "PBEsol": 1.2}, {"member": "Sn", "note": "Its own record lists doubts.", "r²SCAN+rVV10": 1.07, "RPBE": 0.64, "PBEsol": 0.96}, {"member": "Ta", "note": "A reacted structure lies 3.7 eV lower in r²SCAN+rVV10. Its own record lists doubts.", "r²SCAN+rVV10": 0.23, "RPBE": 0.14, "PBEsol": -0.24}, {"member": "Ti", "r²SCAN+rVV10": 1.94, "PBEsol": 2.41}, {"member": "W", "note": "A reacted structure lies 2.6 eV lower in r²SCAN+rVV10. Its own record lists doubts.", "r²SCAN+rVV10": 0.37, "RPBE": 0.29, "PBEsol": -0.32}, {"member": "Zn", "note": "Its flat form's atoms differ in height by 1.1 Å, so that form isn't a level layer. Its heaped form is an upright chain, and not a compact mound.", "r²SCAN+rVV10": 1.12, "RPBE": 0.36, "PBEsol": 0.9}], "agreement": {"margin": 0.05, "PBEsol against r²SCAN+rVV10": {"on_each_member's_sign": {"agree": 13, "disagree": 2, "too_close_to_tell": 2}, "on_each_pair's_order": {"agree": 114, "disagree": 10, "too_close_to_tell": 12}, "mean_difference": -0.0424, "mean_absolute_difference_as_percent_of_the_mean_size": 35.2, "mean_absolute_difference_in_changes_between_members_as_percent_of_their_mean_size": 50.8}, "RPBE against r²SCAN+rVV10": {"on_each_member's_sign": {"agree": 11, "disagree": 3, "too_close_to_tell": 2}, "on_each_pair's_order": {"agree": 93, "disagree": 14, "too_close_to_tell": 13}, "mean_difference": -0.311, "mean_absolute_difference_as_percent_of_the_mean_size": 59.3, "mean_absolute_difference_in_changes_between_members_as_percent_of_their_mean_size": 53.4}}}, {"quantity": "binding per atom, against lone adatoms, in eV", "methods_and_checks": ["Slab DFT in our DFT code, on the lowest flat and heaped clusters that a search with learned potentials and DFT found. Each semilocal method relaxed those, and any hybrid's or VASP's values are single points. A positive binding is a gain. One that breaks or much stretches a bond of the slab counts as reacted, and is used only where no other was found, or where most clusters react. A cluster is heaped if an atom sits on top of others, or stands over 1.2 Å above one and clearly further from the slab, so an upright one counts. Any other is called flat, and can be tilted, puckered or even three-dimensional. Either may be a saddle. This method missed our own marks against measurements. In r²SCAN+rVV10, dimers' binding on metals had a median error of 47% (0.09 eV; always guessing the measured median gives 34%), too strong in 6 of 14, with the right sign in 10 of 11 changes over 0.1 eV. Lone atoms' binding, nearly all on metals, had a median error of 26% (0.53 eV; always guessing the measured median gives 15%), too strong in 21 of 26, with the right sign in 48 of 62 changes over 0.1 eV. Whether the flat cluster of six is the lower gave the observed wetting in 50 of 59 pairs, and wrongly said 'wets' in 9 and 'does not wet' in 0, while guessing that metals alone are wetted gets 50. No nitride, silica or passivated face was among these. The search can miss a form's lowest cluster, and the slab, its mesh or a sheet's cell can be too small. A search of twice the effort from another seed, on 25 random pairs whose surface mostly stays intact, ended over 0.1 eV lower for 8 of 129 structures and as much higher for 1 (by at most 1.2 eV, or 11% of that one's binding against free atoms). It found 6 forms that the first hadn't, and missed 3. With a denser mesh (and a metal one layer thicker) or a wider sheet, the binding per atom of 12 clusters of four against free atoms moved by at most 0.09 eV (2%). Heaped less flat moved by at most 0.11 eV (10% of its mean size), but for one case whose new search missed the lowest heap, by 2.0 eV."], "members": [{"member": "Ag", "r²SCAN+rVV10": 0.59, "RPBE": 0.67, "PBEsol": 0.68}, {"member": "Al", "r²SCAN+rVV10": -0.26, "RPBE": -0.15, "PBEsol": -0.14}, {"member": "Au", "note": "A reacted structure lies 0.3 eV lower in r²SCAN+rVV10. Its own record lists doubts.", "r²SCAN+rVV10": 1.48, "RPBE": 1.22, "PBEsol": 1.49}, {"member": "Co", "note": "A reacted structure lies 0.4 eV lower in r²SCAN+rVV10. Its own record lists doubts.", "r²SCAN+rVV10": -0.04, "RPBE": 0.22}, {"member": "Cu", "r²SCAN+rVV10": 0.5, "RPBE": 0.74, "PBEsol": 0.44}, {"member": "Fe", "note": "A reacted structure lies 1.1 eV lower in r²SCAN+rVV10. Its own record lists doubts.", "r²SCAN+rVV10": 0.02, "RPBE": 0.07}, {"member": "In", "r²SCAN+rVV10": -0.18, "PBEsol": -0.19}, {"member": "Ir", "note": "A reacted structure lies 0.6 eV lower in r²SCAN+rVV10. Its own record lists doubts.", "r²SCAN+rVV10": 2.14, "RPBE": 2.2, "PBEsol": 2.15}, {"member": "Mg", "r²SCAN+rVV10": -0.23, "RPBE": -0.21, "PBEsol": -0.24}, {"member": "Mn", "r²SCAN+rVV10": 0.0, "RPBE": -0.11, "PBEsol": -0.18}, {"member": "Mo", "r²SCAN+rVV10": 0.4, "RPBE": 0.52, "PBEsol": 0.16}, {"member": "Nb", "note": "A reacted structure lies 1.5 eV lower in r²SCAN+rVV10. Its own record lists doubts.", "r²SCAN+rVV10": -0.18, "PBEsol": -0.21}, {"member": "Ni", "note": "Its own record lists doubts.", "r²SCAN+rVV10": 0.48, "RPBE": 0.43}, {"member": "Pd", "note": "Its own record lists doubts.", "r²SCAN+rVV10": 0.34, "RPBE": 0.41, "PBEsol": 0.34}, {"member": "Pt", "note": "A reacted structure lies 1.2 eV lower in r²SCAN+rVV10. Its own record lists doubts.", "r²SCAN+rVV10": 1.59, "PBEsol": 1.62}, {"member": "Rh", "note": "A reacted structure lies 0.3 eV lower in r²SCAN+rVV10. Its own record lists doubts.", "r²SCAN+rVV10": 0.55, "RPBE": 0.68, "PBEsol": 0.39}, {"member": "Ru", "note": "Its own record lists doubts.", "r²SCAN+rVV10": 0.37, "RPBE": 0.75, "PBEsol": 0.17}, {"member": "Sb", "r²SCAN+rVV10": 1.58, "RPBE": 1.58, "PBEsol": 1.45}, {"member": "Sn", "note": "Its own record lists doubts.", "r²SCAN+rVV10": -0.28, "RPBE": -0.32, "PBEsol": -0.35}, {"member": "Ta", "note": "A reacted structure lies 3.7 eV lower in r²SCAN+rVV10. Its own record lists doubts.", "r²SCAN+rVV10": -0.29, "RPBE": -0.37, "PBEsol": -0.59}, {"member": "Ti", "r²SCAN+rVV10": -0.61, "PBEsol": -0.65}, {"member": "W", "note": "A reacted structure lies 2.6 eV lower in r²SCAN+rVV10. Its own record lists doubts.", "r²SCAN+rVV10": 0.65, "RPBE": 0.68, "PBEsol": 0.45}, {"member": "Zn", "note": "Its flat form's atoms differ in height by 1.1 Å, so that form isn't a level layer. Its heaped form is an upright chain, and not a compact mound.", "r²SCAN+rVV10": 0.79, "RPBE": 0.22, "PBEsol": 0.76}], "agreement": {"margin": 0.04, "PBEsol against r²SCAN+rVV10": {"on_each_member's_sign": {"agree": 19, "disagree": 0, "too_close_to_tell": 1}, "on_each_pair's_order": {"agree": 170, "disagree": 5, "too_close_to_tell": 15}, "mean_difference": -0.07, "mean_absolute_difference_as_percent_of_the_mean_size": 14.8, "mean_absolute_difference_in_changes_between_members_as_percent_of_their_mean_size": 15.1}, "RPBE against r²SCAN+rVV10": {"on_each_member's_sign": {"agree": 16, "disagree": 0, "too_close_to_tell": 3}, "on_each_pair's_order": {"agree": 138, "disagree": 17, "too_close_to_tell": 16}, "mean_difference": 0.0232, "mean_absolute_difference_as_percent_of_the_mean_size": 24.2, "mean_absolute_difference_in_changes_between_members_as_percent_of_their_mean_size": 29.0}}}, {"quantity": "energy per atom over the bulk metal, in eV", "methods_and_checks": ["Slab DFT in our DFT code, on the lowest flat and heaped clusters that a search with learned potentials and DFT found. Each semilocal method relaxed those, and any hybrid's or VASP's values are single points. A positive binding is a gain. One that breaks or much stretches a bond of the slab counts as reacted, and is used only where no other was found, or where most clusters react. A cluster is heaped if an atom sits on top of others, or stands over 1.2 Å above one and clearly further from the slab, so an upright one counts. Any other is called flat, and can be tilted, puckered or even three-dimensional. Either may be a saddle. This method missed our own marks against measurements. In r²SCAN+rVV10, dimers' binding on metals had a median error of 47% (0.09 eV; always guessing the measured median gives 34%), too strong in 6 of 14, with the right sign in 10 of 11 changes over 0.1 eV. Lone atoms' binding, nearly all on metals, had a median error of 26% (0.53 eV; always guessing the measured median gives 15%), too strong in 21 of 26, with the right sign in 48 of 62 changes over 0.1 eV. Whether the flat cluster of six is the lower gave the observed wetting in 50 of 59 pairs, and wrongly said 'wets' in 9 and 'does not wet' in 0, while guessing that metals alone are wetted gets 50. No nitride, silica or passivated face was among these. The search can miss a form's lowest cluster, and the slab, its mesh or a sheet's cell can be too small. A search of twice the effort from another seed, on 25 random pairs whose surface mostly stays intact, ended over 0.1 eV lower for 8 of 129 structures and as much higher for 1 (by at most 1.2 eV, or 11% of that one's binding against free atoms). It found 6 forms that the first hadn't, and missed 3. With a denser mesh (and a metal one layer thicker) or a wider sheet, the binding per atom of 12 clusters of four against free atoms moved by at most 0.09 eV (2%). Heaped less flat moved by at most 0.11 eV (10% of its mean size), but for one case whose new search missed the lowest heap, by 2.0 eV."], "members": [{"member": "Ag", "r²SCAN+rVV10": 1.29, "RPBE": 0.81, "PBEsol": 1.31}, {"member": "Al", "r²SCAN+rVV10": 0.26, "RPBE": 0.3, "PBEsol": 0.21}, {"member": "Au", "note": "A reacted structure lies 0.3 eV lower in r²SCAN+rVV10. Its own record lists doubts.", "r²SCAN+rVV10": 1.74, "RPBE": 1.19, "PBEsol": 1.71}, {"member": "Co", "note": "A reacted structure lies 0.4 eV lower in r²SCAN+rVV10. Its own record lists doubts.", "r²SCAN+rVV10": 2.07, "RPBE": 2.05}, {"member": "Cu", "r²SCAN+rVV10": 1.64, "RPBE": 1.22, "PBEsol": 1.63}, {"member": "Fe", "note": "A reacted structure lies 1.1 eV lower in r²SCAN+rVV10. Its own record lists doubts.", "r²SCAN+rVV10": 1.95, "RPBE": 1.9}, {"member": "Ir", "note": "A reacted structure lies 0.6 eV lower in r²SCAN+rVV10. Its own record lists doubts.", "r²SCAN+rVV10": 3.8, "RPBE": 3.43, "PBEsol": 3.98}, {"member": "Mg", "r²SCAN+rVV10": -0.72, "RPBE": -0.5, "PBEsol": -0.67}, {"member": "Mo", "r²SCAN+rVV10": 2.94, "RPBE": 2.62, "PBEsol": 2.97}, {"member": "Nb", "note": "A reacted structure lies 1.5 eV lower in r²SCAN+rVV10. Its own record lists doubts.", "r²SCAN+rVV10": 1.99, "PBEsol": 1.8}, {"member": "Ni", "note": "Its own record lists doubts.", "r²SCAN+rVV10": 1.86, "RPBE": 1.79}, {"member": "Pd", "note": "Its own record lists doubts.", "r²SCAN+rVV10": 2.27, "RPBE": 1.83, "PBEsol": 2.33}, {"member": "Pt", "note": "A reacted structure lies 1.2 eV lower in r²SCAN+rVV10. Its own record lists doubts.", "r²SCAN+rVV10": 2.73, "RPBE": 2.23, "PBEsol": 2.76}, {"member": "Rh", "note": "A reacted structure lies 0.3 eV lower in r²SCAN+rVV10. Its own record lists doubts.", "r²SCAN+rVV10": 2.91, "RPBE": 2.71, "PBEsol": 3.0}, {"member": "Ru", "note": "Its own record lists doubts.", "r²SCAN+rVV10": 3.41, "RPBE": 3.12, "PBEsol": 3.88}, {"member": "Ta", "note": "A reacted structure lies 3.7 eV lower in r²SCAN+rVV10. Its own record lists doubts.", "r²SCAN+rVV10": 2.76, "RPBE": 2.56, "PBEsol": 2.74}, {"member": "Ti", "r²SCAN+rVV10": 0.23, "PBEsol": 0.14}, {"member": "W", "note": "A reacted structure lies 2.6 eV lower in r²SCAN+rVV10. Its own record lists doubts.", "r²SCAN+rVV10": 3.84, "RPBE": 3.45, "PBEsol": 3.65}, {"member": "Zn", "note": "Its flat form's atoms differ in height by 1.1 Å, so that form isn't a level layer. Its heaped form is an upright chain, and not a compact mound.", "r²SCAN+rVV10": 0.74, "RPBE": 0.51, "PBEsol": 0.77}], "agreement": {"margin": 0.04, "RPBE against r²SCAN+rVV10": {"on_each_member's_sign": {"agree": 17, "disagree": 0}, "on_each_pair's_order": {"agree": 129, "disagree": 2, "too_close_to_tell": 5}, "mean_difference": -0.251, "mean_absolute_difference_as_percent_of_the_mean_size": 13.0, "mean_absolute_difference_in_changes_between_members_as_percent_of_their_mean_size": 17.8}, "PBEsol against r²SCAN+rVV10": {"on_each_member's_sign": {"agree": 16, "disagree": 0}, "on_each_pair's_order": {"agree": 115, "disagree": 1, "too_close_to_tell": 4}, "mean_difference": 0.0238, "mean_absolute_difference_as_percent_of_the_mean_size": 4.6, "mean_absolute_difference_in_changes_between_members_as_percent_of_their_mean_size": 9.8}}}]}